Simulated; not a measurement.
{"property": "binding of a point defect to a dislocation", "host": "W", "host_structure": "bcc", "dislocation": "1/2⟨111⟩ 71° mixed dislocation", "burgers_vector": "1/2⟨111⟩, 2.73 Å long", "line": "⟨111⟩", "glide_plane": "{110}", "defect": "interstitial S", "series": ["Interstitials at the 1/2⟨111⟩ 71° mixed dislocation in W, by defect", "Interstitial S at the dislocations of W, by dislocation", "Interstitial S at the 1/2⟨111⟩ 71° mixed dislocation in bcc elements, by host"], "definition": "The defect's energy in the perfect crystal less that at its best place found at the core, each over the same cell without it, so that a positive value means attraction. The defect is defined by the atoms added and removed, and may take any shape.", "cell": "A periodic cell of 609 atoms, 8.2 Å long along the line, has two straight dislocations of opposite sign. Each lies 22 Å from the nearest other, and the cell was strained to cancel its mean normal stresses across the line, which leaves shear stresses of up to 0.9 GPa. One dislocation takes the defect.", "method": "Plane-wave PAW DFT in our DFT code, at 0 K, with no vibrations or spin–orbit coupling. Every run has a cutoff of 330 eV (the middle of its fade, and below the program's default for many elements), with our DFT code's larger frozen core for W, and Gaussian smearing of 0.25 eV. PBEsol relaxed the structures, at its own lattice. The values in r²SCAN and RPBE are single points on those, scaled to each one's own volume. Each supercell's energy follows our DFT code's search for lower electronic states, magnetic ones included. The reference is a perfect supercell of 216 atoms with the same length along the line. Forces are under 0.02 eV/Å, with the atoms over 11 Å across the line from the defect held, on a 1×1×2 k-mesh that is shifted by a quarter step. Half-shifted meshes of 2×2×8 and 3×3×8 in the two cells, run from the same moments with no new search, change PBEsol's binding by -0.15 eV, which is added to each method's value. They also decide between places within 0.08 eV.", "search": "At the core the learned potential PET-MAD made 88 relaxations, from unlike hollows and other places and from random leaps. DFT relaxed 2 structures: the lowest of those. The perfect crystal was searched likewise, with 1 in DFT.", "known_errors": "This kind of calculation narrowly missed its check against measurements. r²SCAN gave 9 of 13 bindings within a factor of 1.5 (median error 18%), while H in Al, N in Fe, O in Ta and Ag in Al were 36 to 70% too weak. Differences between like cases had 13 of 16 signs right, but a median error of 53%, where 50% was allowed. That covers only the hosts Al, Fe, Ni, Cu, Ag, Ta and W. In a test with embedded-atom potentials, this cell bound a vacancy 9% more strongly in W and 9% more strongly in Fe than a cell over twice as wide. In 5 DFT repeats, a line at least half as long again changed the binding by 0.015 eV (3%) on average. In 11 random cases, a search twice as wide and from another seed changed none by over 0.03 eV (3%). On nine bindings in Al, Cu, Mo and W, eight of them in smaller cells, r²SCAN in VASP differed by 0.012 eV (2%) on average, and by at most 0.035 eV (9%). On 27 in Al, Nb and Ta it differed by 0.029 eV (4%) on average, and most for Fe, whose moments differed too: by 0.12 eV (14%) in Ta, and by 0.23 eV in Nb, where our DFT code found no binding. In 58 tests of r²SCAN, PBEsol and RPBE on small cells, these settings gave forces within 0.5% of those at 600 eV with the default cores.", "binding_energy_eV": {"PBEsol": 6.2, "r²SCAN": 6.31, "RPBE": 5.88}, "agreement": "All find attraction. They span 0.43 eV, or 7% of their mean size.", "structures_in_PBEsol": {"about": "Of the main states. Atoms are given in Å from the guest, with z along the line, and at the core y normal to {110}. The crystal's nearest neighbours are 2.73 Å apart. An interstitial's clean site is the six nearest atoms of the clean cell. A Löwdin charge depends on its basis, and suits only a comparison of the two places.", "clean_core": {"atoms_unlike_the_crystal's_by_common_neighbour_analysis_in_2.73_ang_of_line": {"other": 4}}, "at_the_core": {"ang_from_the_core's_middle": 1.6, "side": "away from the extra half-plane (stretched)", "clean_site's_Voronoi_volume_percent_over_the_crystal's": 7.0, "nearest_atoms": "6 W at 2.26–2.57 Å", "host_atoms_that_moved_over_0.3_bonds": 0, "Lowdin_charge_e": 0.18, "moment_added_to_the_cell_muB": 0.0, "atoms": ["S 0.00 0.00 0.00", "W 2.23 0.31 -0.26", "W -1.89 0.33 1.33", "W -1.72 0.32 -1.56", "W -1.10 -2.10 0.05", "W 0.12 2.41 0.49", "W 1.29 -2.04 0.89", "W 1.30 -2.05 -1.85", "W 1.92 0.34 2.52", "W 0.14 2.44 -2.28", "W -1.05 -2.05 -2.71", "W 1.86 0.36 -3.01", "W -1.07 -2.05 2.78", "W -2.75 2.58 -0.55", "W 0.13 2.41 3.22", "W -3.47 -1.88 -0.79"]}, "in_the_perfect_crystal": {"nearest_atoms": "6 W at 2.12–2.30 Å", "host_atoms_that_moved_over_0.3_bonds": 0, "Lowdin_charge_e": 0.38, "moment_added_to_the_cell_muB": 0.0, "atoms": ["S 0.00 0.00 0.00", "W -1.74 0.00 1.20", "W 1.74 0.00 -1.20", "W 1.36 0.00 1.84", "W -1.36 0.00 -1.84", "W 0.00 2.30 0.00", "W 0.00 -2.30 0.00", "W -0.02 -2.25 2.75", "W 0.02 2.25 -2.75", "W -0.02 2.24 2.75", "W 0.02 -2.25 -2.75", "W 2.62 2.25 0.88", "W -2.62 -2.25 -0.88", "W 2.62 -2.25 0.88", "W -2.62 2.25 -0.88", "W -1.31 0.00 3.72", "W 1.31 0.00 -3.73", "W 2.64 2.31 -1.87", "W -2.64 2.31 1.87", "W -2.64 -2.31 1.87", "W 2.64 -2.31 -1.87", "W 3.99 0.00 0.00", "W -3.99 0.00 0.00"]}}, "run_times": ["PBEsol relaxation of the host alone in the dipole's cell, with a search for lower electronic states, in our DFT code (609 atoms): 134 s on one H200.", "a search of a defect's sites and shapes, with the learned potential PET-MAD, 2 runs (216 to 609 atoms): 254 to 364 s each on 16 vCPUs (Intel Xeon).", "PBEsol relaxation of the defect in the dipole's cell, with a search for lower electronic states, in our DFT code, 2 runs (610 atoms): 135 to 153 s each on one H200.", "PBEsol single point of the host alone in the dipole's cell, on a finer mesh, in our DFT code (609 atoms): 82 s on one H100.", "PBEsol single point of the defect in the dipole's cell, on a finer mesh, in our DFT code (610 atoms): 85 s on one H200.", "r²SCAN single point of the defect in the dipole's cell, with a search for lower electronic states, in our DFT code (610 atoms): 199 s on one H200.", "r²SCAN single point of the host alone in the dipole's cell, with a search for lower electronic states, in our DFT code (609 atoms): 190 s on one H200.", "RPBE single point of the defect in the dipole's cell, with a search for lower electronic states, in our DFT code (610 atoms): 107 s on one H200.", "RPBE single point of the host alone in the dipole's cell, with a search for lower electronic states, in our DFT code (609 atoms): 99 s on one H100.", "PBEsol relaxation of the host alone in the perfect supercell, with a search for lower electronic states, in our DFT code (216 atoms): 1,036 s on 8 vCPUs (AMD EPYC).", "PBEsol relaxation of the defect in the perfect supercell, with a search for lower electronic states, in our DFT code (217 atoms): 1,121 s on 8 vCPUs (AMD EPYC).", "PBEsol single point of the host alone in the perfect supercell, on a finer mesh, in our DFT code (216 atoms): 25 s on one H200.", "PBEsol single point of the defect in the perfect supercell, on a finer mesh, in our DFT code (217 atoms): 28 s on one H200.", "r²SCAN single point of the defect in the perfect supercell, with a search for lower electronic states, in our DFT code (217 atoms): 1,421 s on 8 vCPUs (AMD EPYC).", "r²SCAN single point of the host alone in the perfect supercell, with a search for lower electronic states, in our DFT code (216 atoms): 1,299 s on 8 vCPUs (AMD EPYC).", "RPBE single point of the defect in the perfect supercell, with a search for lower electronic states, in our DFT code (217 atoms): 804 s on 8 vCPUs (AMD EPYC).", "RPBE single point of the host alone in the perfect supercell, with a search for lower electronic states, in our DFT code (216 atoms): 767 s on 8 vCPUs (AMD EPYC)."]}